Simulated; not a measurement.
{"material": "C2/m Al₂O₃(100) on P6₃/mmc WSe₂(0001)", "family": "junctions of semiconductors and insulators", "design": {"substrate": "WSe2", "film": "Al2O3 C2/m", "fit": 1}, "method": "One abrupt interface between two stoichiometric slabs in vacuum, at 0 K, with the film strained to the substrate. Indices are on the axes of each space group's standard setting. Each crystal was relaxed beforehand in r²SCAN+rVV10 in VASP. The learned potential PET-MAD ranked its faces and endings, and with D3 chose the arrangement, and but for magnetic metals and some other magnets set the film's thinning and inner displacements and each slab's far face, which DFT holds as they are. r²SCAN+rVV10 in our DFT code (PAW, 480 eV, dipole correction) relaxed up to 6 Å on each side of the interface, and the same atoms of each slab alone, for up to three pairs of endings. The values are those of the pair with the highest work of separation less the cost of its two cuts, which is the potential's less what the bare slabs gain in DFT. Band edges are those of the unstrained bulk crystals in HSE06, plus any spin–orbit shift from r²SCAN in VASP, lined up by the atoms' potentials in each slab's middle, and followed to the interface along any field there.", "check_against_measurements": {"summary": "The valence offsets were compared with published measurements on 103 pairs, whatever face was measured, and the conduction offsets on 40, many of them derived from measured gaps. They were 0.91 and 0.93 eV off (root mean square). Half of the valence offsets were within 0.38 eV, but 19 missed by over 1 eV, and the worst by 3.9 eV. Sorted afterwards, those with a face that is said to be made neutral by a partly filled plane, or with a warning of a field, did no better than predicting no change, and those with a gap of over 6 eV were about 1.2 eV off. The work and the dipole are unchecked. About a fifth of the library was added after this comparison: most of its magnets, ordered alloys and semimetals, every crystal of over 24 atoms, and those with Pr, Nd or a noble gas.", "properties": {"valence offset": {"bar": "missed, with a mean error in a change of 0.92 eV, against a bar of 0.35 and 1.76 for predicting no change", "least_change_taken_as_resolved": "0.95 eV"}, "conduction offset": {"bar": "missed, with a mean error in a change of 0.70 eV, against a bar of 0.35 and 1.42 for predicting no change", "least_change_taken_as_resolved": "0.95 eV"}}}, "known_limit": "Our DFT code often warns that a k-mesh, which is shifted off Γ, lacks the crystal's symmetry. For 107 bulk crystals with that warning, the HSE06 gaps were within 0.1 eV of VASP's. Its effect on the slabs is untested.", "warnings": ["Nothing tests how far the two crystals would react in time, or whether this interface could be grown. Other faces, endings or oxygen contents can give very different values."], "caution": "Some of these results are doubtful; see the notes after them.", "substrate": {"formula": "WSe2", "space_group": "P6_3/mmc", "lattice_lengths_A": [3.299, 3.299, 13.083], "face": "(0001)", "cells_in_the_ending": 1, "outer_planes_before_relaxing": "Se, W at 1.7 Å", "on_the_relaxed_bare_face": "each element's outermost atom lies at a depth of 0.0 Å for Se and 1.7 Å for W", "hse06_gap_eV": 1.42, "r2scan_rvv10_gap_without_spin_orbit_coupling_eV": 1.12, "spin_orbit_coupling_included": true, "bare_ionisation_energy_eV": 5.12, "bare_electron_affinity_eV": 3.7}, "film": {"formula": "Al2O3", "space_group": "C2/m", "lattice_lengths_A": [11.754, 2.903, 5.61], "face": "(100)", "cells_in_the_ending": 1, "outer_planes_before_relaxing": "AlO₂, Al at 0.9 Å, O₂ at 2.0 Å", "on_the_relaxed_bare_face": "each element's outermost atom lies at a depth of 0.0 Å for O and 0.3 Å for Al", "note": "The lattice lengths are the unstrained crystal's, and the bare levels the strained film's.", "hse06_gap_eV": 6.64, "r2scan_rvv10_gap_without_spin_orbit_coupling_eV": 5.57, "spin_orbit_coupling_included": false, "bare_ionisation_energy_eV": 7.96, "bare_electron_affinity_eV": 1.32}, "fit": "4 cells of Al₂O₃(100) on 7 of WSe₂(0001), with [010] along [1-100], in 66.0 Å² and 244 atoms; the film is strained by +2.9% and −1.6% in the plane and −0.9% along its normal", "values": {"valence_offset_eV": -2.72, "conduction_offset_eV": 2.51, "work_of_separation_J_per_m2": 0.38, "shortest_distance_across_A": 3.18, "interface_dipole_eV": 0.12, "alignment": "straddling (type I), with the lower conduction edge in WSe₂ and the higher valence edge in WSe₂"}, "standard_errors": {}, "definitions": {"valence_offset_eV": "The film's valence edge less the substrate's.", "conduction_offset_eV": "The film's conduction edge less the substrate's.", "work_of_separation_J_per_m2": "The energy to part the interface into two relaxed slabs, with the film still strained.", "shortest_distance_across_A": "The shortest distance between an atom of the substrate and one of the film.", "interface_dipole_eV": "How far joining raises the film's levels against the substrate's, from where a common vacuum level puts them."}, "search": ["the learned potential PET-MAD, with D3's dispersion, relaxed 32 placings, and has a work of separation of 0.38 J/m² for this one", "WSe₂ ends, before relaxing and in one cell of its face, in Se, W at 1.7 Å", "Al₂O₃ ends, before relaxing and in one cell of its face, in AlO₂, Al at 0.9 Å, O₂ at 2.0 Å"], "other_endings": [], "bonding": "shortest distance across 3.18 Å (Al–Se, the film's atom first); contacts within 1.17 times their covalent radii and 0.7 Å of both atoms' shortest: none", "structure": {"cell_A": [[0.0, 5.715, 0.0], [-11.548, -2.857, 0.0], [0.0, 0.0, 60.48]], "symbols": "Se W Se Se W Se Se W Se Se W Se Se W Se Se W Se Se W Se Se W Se Se W Se Se W Se Se W Se Se W Se Se W Se Se W Se Se W Se Se W Se Se W Se Se W Se Se W Se Se W Se Se W Se Se W Se Se W Se Se W Se Se W Se Se W Se Se W Se Se W Se O O Al Al O O Al Al O O O O Al Al O O Al Al O O O O Al Al O O Al Al O O O O Al Al O O Al Al O O O O Al Al O O Al Al O O O O Al Al O O Al Al O O O O Al Al O O Al Al O O O O Al Al O O Al Al O O O O Al Al O O Al Al O O O O Al Al O O Al Al O O O O Al Al O O Al Al O O O O Al Al O O Al Al O O O O Al Al O O Al Al O O O O Al Al O O Al Al O O O O Al Al O O Al Al O O O O Al Al O O Al Al O O", "substrate_atoms": 84, "positions_from_the_learned_potential_A": [[-8.24, 0.95, 6.83], [-9.89, 1.9, 8.5], [-8.24, 0.95, 10.16], [-9.9, 1.9, 13.47], [-8.25, 0.95, 15.14], [-9.9, 1.9, 16.81], [-8.25, 0.95, 20.01], [-9.9, 1.9, 21.68], [-8.25, 0.95, 23.35], [-9.89, 0.0, 26.55], [-8.25, -0.95, 28.2], [-9.89, 0.0, 29.86], [-4.94, 0.95, 6.83], [-6.59, 1.9, 8.5], [-4.95, 0.95, 10.16], [-6.6, 1.9, 13.47], [-4.95, 0.95, 15.14], [-6.6, 1.9, 16.81], [-4.95, 0.95, 20.01], [-6.6, 1.9, 21.68], [-4.95, 0.95, 23.35], [-6.6, -0.0, 26.54], [-4.94, -0.95, 28.2], [-6.59, -0.0, 29.86], [-6.59, 3.8, 6.83], [-8.24, -0.96, 8.5], [-6.59, 3.8, 10.16], [-8.25, -0.95, 13.47], [-6.6, 3.81, 15.14], [-8.25, -0.95, 16.81], [-6.6, 3.81, 20.01], [-8.25, -0.95, 21.68], [-6.6, 3.81, 23.35], [-8.25, 2.86, 26.54], [-6.6, 1.91, 28.2], [-8.25, 2.86, 29.87], [-1.64, 0.95, 6.83], [-3.3, 1.9, 8.5], [-1.65, 0.95, 10.16], [-3.3, 1.9, 13.47], [-1.65, 0.95, 15.14], [-3.3, 1.9, 16.81], [-1.65, 0.95, 20.01], [-3.3, 1.9, 21.68], [-1.65, 0.95, 23.35], [-3.3, 0.0, 26.54], [-1.65, 4.77, 28.2], [-3.3, -0.0, 29.87], [-3.29, 3.8, 6.83], [-4.95, -0.96, 8.5], [-3.3, 3.8, 10.16], [-4.95, -0.95, 13.47], [-3.3, 3.81, 15.14], [-4.95, -0.95, 16.81], [-3.3, 3.81, 20.01], [-4.95, -0.95, 21.68], [-3.3, 3.81, 23.35], [-4.94, 2.86, 26.55], [-3.3, 1.9, 28.2], [-4.95, 2.86, 29.85], [-9.89, -1.91, 6.83], [-11.54, -0.96, 8.5], [-9.89, -1.91, 10.16], [-0.0, 1.9, 13.47], [-9.9, -1.9, 15.14], [-0.0, 1.9, 16.81], [-9.9, -1.9, 20.01], [-0.0, 1.9, 21.68], [-9.9, -1.9, 23.35], [-11.54, 2.86, 26.55], [-9.89, 1.91, 28.2], [-0.0, 0.0, 29.87], [-11.54, 0.95, 6.83], [-1.65, 4.76, 8.5], [-11.54, 0.95, 10.16], [-1.65, 4.76, 13.47], [-0.0, 3.81, 15.14], [-1.65, 4.76, 16.81], [-0.0, 3.81, 20.01], [-1.65, 4.76, 21.68], [-0.0, 3.81, 23.35], [-1.65, 2.86, 26.55], [-11.54, -0.95, 28.2], [-1.65, 2.86, 29.86], [-0.63, -0.04, 53.65], [-8.9, 2.81, 53.63], [-7.64, -1.47, 53.38], [-10.54, 2.81, 52.86], [-10.55, -1.48, 51.83], [-7.62, -1.47, 51.57], [-7.66, 2.81, 50.58], [-10.46, -1.47, 49.96], [-9.26, 2.81, 49.84], [-0.28, -0.04, 49.76], [-10.62, -1.47, 48.01], [-1.67, 4.25, 47.9], [-0.45, -0.04, 47.84], [-9.04, -1.47, 47.14], [-9.09, 2.82, 46.14], [-0.34, -0.04, 45.99], [-0.4, 1.38, 44.99], [-8.98, 2.81, 44.29], [-7.76, -1.47, 44.22], [-10.36, 1.39, 44.12], [-9.15, 2.81, 42.36], [-0.2, -0.04, 42.26], [-10.53, -1.47, 42.19], [-7.57, 2.82, 41.49], [-7.62, -1.47, 40.49], [-10.42, -1.47, 40.35], [-10.48, 2.81, 39.34], [-1.74, 1.38, 38.64], [-0.52, -0.05, 38.57], [-8.89, 2.82, 38.47], [-7.68, -1.47, 36.72], [-10.25, 1.39, 36.63], [-9.05, 2.82, 36.54], [-0.31, 1.39, 35.9], [-0.35, -0.04, 34.9], [-8.96, 2.82, 34.66], [-8.98, 1.39, 33.64], [-0.32, -0.04, 33.08], [-10.61, 1.39, 32.86], [-1.57, 4.25, 32.84], [-6.4, 2.81, 53.65], [-3.12, 2.81, 53.63], [-1.87, 4.24, 53.38], [-4.77, 2.81, 52.86], [-4.78, 4.24, 51.83], [-1.84, 4.24, 51.57], [-1.88, 2.81, 50.58], [-4.69, 4.24, 49.96], [-3.49, 2.81, 49.84], [-6.05, 2.81, 49.76], [-4.85, 4.24, 48.01], [-7.44, 1.39, 47.9], [-6.23, 2.82, 47.84], [-3.26, 4.25, 47.14], [-3.32, 2.82, 46.14], [-6.11, 2.81, 45.99], [-6.17, -1.47, 44.99], [-3.2, 2.81, 44.29], [-1.99, 4.24, 44.22], [-4.58, 1.39, 44.12], [-3.38, 2.81, 42.36], [-5.97, 2.82, 42.26], [-4.76, 4.24, 42.19], [-1.8, 2.82, 41.49], [-1.85, 4.25, 40.49], [-4.64, 4.24, 40.35], [-4.7, 2.81, 39.34], [-7.51, -1.47, 38.64], [-6.3, 2.81, 38.57], [-3.12, 2.82, 38.47], [-1.91, 4.25, 36.72], [-4.48, 1.39, 36.63], [-3.27, 2.82, 36.54], [-6.08, -1.47, 35.9], [-6.12, 2.82, 34.91], [-3.18, 2.81, 34.65], [-3.2, 1.39, 33.64], [-6.09, 2.82, 33.1], [-4.84, 1.39, 32.86], [-7.35, 1.39, 32.84], [-0.63, 2.81, 53.65], [-8.9, -0.05, 53.63], [-7.64, 1.38, 53.38], [-10.54, -0.05, 52.86], [-10.55, 1.38, 51.83], [-7.62, 1.38, 51.57], [-7.66, -0.04, 50.58], [-10.46, 1.38, 49.96], [-9.26, -0.05, 49.84], [-0.28, 2.81, 49.76], [-10.62, 1.38, 48.01], [-1.67, 1.39, 47.9], [-0.45, 2.82, 47.84], [-9.04, 1.39, 47.14], [-9.09, -0.04, 46.14], [-0.34, 2.81, 45.99], [-0.4, 4.24, 44.99], [-8.98, -0.05, 44.29], [-7.76, 1.38, 44.22], [-10.36, -1.47, 44.12], [-9.15, -0.04, 42.36], [-0.2, 2.82, 42.26], [-10.53, 1.39, 42.19], [-7.57, -0.04, 41.49], [-7.62, 1.39, 40.49], [-10.42, 1.38, 40.35], [-10.48, -0.04, 39.34], [-1.74, 4.24, 38.64], [-0.52, 2.81, 38.57], [-8.89, -0.04, 38.47], [-7.69, 1.39, 36.72], [-10.25, -1.47, 36.63], [-9.05, -0.04, 36.54], [-0.31, 4.25, 35.9], [-0.35, 2.82, 34.91], [-8.96, -0.04, 34.65], [-8.97, -1.47, 33.64], [-0.32, 2.82, 33.1], [-10.61, -1.46, 32.86], [-1.57, 1.39, 32.83], [-6.4, -0.04, 53.65], [-3.12, -0.05, 53.63], [-1.87, 1.38, 53.38], [-4.77, -0.05, 52.86], [-4.78, 1.38, 51.83], [-1.84, 1.38, 51.57], [-1.88, -0.04, 50.58], [-4.69, 1.38, 49.96], [-3.49, -0.05, 49.84], [-6.05, -0.04, 49.76], [-4.85, 1.38, 48.01], [-7.44, -1.47, 47.9], [-6.23, -0.04, 47.84], [-3.26, 1.39, 47.14], [-3.32, -0.04, 46.14], [-6.11, -0.04, 45.99], [-6.17, 1.38, 44.99], [-3.2, -0.05, 44.29], [-1.99, 1.38, 44.22], [-4.58, 4.25, 44.12], [-3.38, -0.04, 42.36], [-5.97, -0.04, 42.26], [-4.76, 1.39, 42.19], [-1.8, -0.04, 41.49], [-1.85, 1.39, 40.49], [-4.64, 1.38, 40.35], [-4.7, -0.04, 39.34], [-7.51, 1.38, 38.64], [-6.3, -0.05, 38.57], [-3.12, -0.04, 38.47], [-1.91, 1.39, 36.72], [-4.48, 4.25, 36.63], [-3.28, -0.04, 36.54], [-6.08, 1.39, 35.9], [-6.12, -0.04, 34.9], [-3.18, -0.04, 34.66], [-3.2, 4.25, 33.64], [-6.1, -0.04, 33.08], [-4.84, 4.25, 32.87], [-7.34, -1.47, 32.84]], "relaxed_positions_A": [[-8.24, 0.95, 6.83], [-9.89, 1.9, 8.5], [-8.24, 0.95, 10.16], [-9.9, 1.9, 13.47], [-8.25, 0.95, 15.14], [-9.9, 1.9, 16.81], [-8.25, 0.95, 20.01], [-9.9, 1.9, 21.68], [-8.25, 0.95, 23.35], [-9.89, -0.03, 26.64], [-8.25, -0.99, 28.31], [-9.88, -0.03, 29.98], [-4.94, 0.95, 6.83], [-6.59, 1.9, 8.5], [-4.95, 0.95, 10.16], [-6.6, 1.9, 13.47], [-4.95, 0.95, 15.14], [-6.6, 1.9, 16.81], [-4.95, 0.95, 20.01], [-6.6, 1.9, 21.68], [-4.95, 0.95, 23.35], [-6.6, -0.04, 26.64], [-4.94, -0.99, 28.3], [-6.59, -0.03, 29.97], [-6.59, 3.8, 6.83], [-8.24, -0.96, 8.5], [-6.59, 3.8, 10.16], [-8.25, -0.95, 13.47], [-6.6, 3.81, 15.14], [-8.25, -0.95, 16.81], [-6.6, 3.81, 20.01], [-8.25, -0.95, 21.68], [-6.6, 3.81, 23.35], [-8.25, 2.82, 26.64], [-6.6, 1.87, 28.31], [-8.26, 2.82, 29.98], [-1.64, 0.95, 6.83], [-3.3, 1.9, 8.5], [-1.65, 0.95, 10.16], [-3.3, 1.9, 13.47], [-1.65, 0.95, 15.14], [-3.3, 1.9, 16.81], [-1.65, 0.95, 20.01], [-3.3, 1.9, 21.68], [-1.65, 0.95, 23.35], [-3.3, -0.03, 26.64], [-1.65, 4.73, 28.3], [-3.3, -0.04, 29.98], [-3.29, 3.8, 6.83], [-4.95, -0.96, 8.5], [-3.3, 3.8, 10.16], [-4.95, -0.95, 13.47], [-3.3, 3.81, 15.14], [-4.95, -0.95, 16.81], [-3.3, 3.81, 20.01], [-4.95, -0.95, 21.68], [-3.3, 3.81, 23.35], [-4.95, 2.82, 26.64], [-3.3, 1.86, 28.31], [-4.95, 2.83, 29.96], [-9.89, -1.91, 6.83], [-11.54, -0.96, 8.5], [-9.89, -1.91, 10.16], [0.0, 1.9, 13.47], [-9.9, -1.9, 15.14], [0.0, 1.9, 16.81], [-9.9, -1.9, 20.01], [0.0, 1.9, 21.68], [-9.9, -1.9, 23.35], [-11.55, 2.82, 26.64], [-9.89, 1.87, 28.31], [-0.01, -0.04, 29.97], [-11.54, 0.95, 6.83], [-1.65, 4.76, 8.5], [-11.54, 0.95, 10.16], [-1.65, 4.76, 13.47], [0.0, 3.81, 15.14], [-1.65, 4.76, 16.81], [0.0, 3.81, 20.01], [-1.65, 4.76, 21.68], [0.0, 3.81, 23.35], [-1.65, 2.82, 26.64], [-11.54, -0.98, 28.31], [-1.65, 2.83, 29.96], [-0.63, -0.04, 53.7], [-8.89, 2.82, 53.68], [-7.64, -1.46, 53.43], [-10.54, 2.82, 52.91], [-10.55, -1.47, 51.88], [-7.62, -1.46, 51.62], [-7.66, 2.82, 50.63], [-10.46, -1.46, 50.01], [-9.26, 2.82, 49.9], [-0.28, -0.03, 49.81], [-10.62, -1.46, 48.06], [-1.66, 4.26, 47.96], [-0.45, -0.03, 47.89], [-9.04, -1.46, 47.19], [-9.09, 2.83, 46.19], [-0.34, -0.03, 46.04], [-0.39, 1.39, 45.04], [-8.98, 2.82, 44.34], [-7.76, -1.46, 44.27], [-10.36, 1.4, 44.17], [-9.15, 2.82, 42.41], [-0.2, -0.03, 42.31], [-10.53, -1.46, 42.25], [-7.57, 2.83, 41.54], [-7.62, -1.46, 40.54], [-10.42, -1.46, 40.4], [-10.48, 2.82, 39.4], [-1.74, 1.39, 38.69], [-0.52, -0.04, 38.62], [-8.89, 2.83, 38.52], [-7.69, -1.46, 36.77], [-10.26, 1.4, 36.68], [-9.05, 2.83, 36.58], [-0.31, 1.4, 35.95], [-0.35, -0.03, 34.96], [-8.96, 2.83, 34.71], [-8.98, 1.4, 33.69], [-0.32, -0.03, 33.14], [-10.62, 1.39, 32.92], [-1.57, 4.26, 32.91], [-6.4, 2.82, 53.7], [-3.12, 2.82, 53.68], [-1.87, 4.25, 53.43], [-4.77, 2.82, 52.91], [-4.78, 4.25, 51.88], [-1.84, 4.25, 51.62], [-1.88, 2.82, 50.63], [-4.69, 4.25, 50.01], [-3.48, 2.82, 49.9], [-6.05, 2.82, 49.81], [-4.85, 4.25, 48.06], [-7.44, 1.4, 47.96], [-6.23, 2.83, 47.89], [-3.26, 4.26, 47.19], [-3.32, 2.83, 46.19], [-6.11, 2.82, 46.04], [-6.17, -1.46, 45.04], [-3.2, 2.82, 44.34], [-1.99, 4.25, 44.27], [-4.58, 1.4, 44.17], [-3.38, 2.82, 42.41], [-5.97, 2.83, 42.31], [-4.76, 4.25, 42.25], [-1.79, 2.83, 41.54], [-1.85, 4.25, 40.54], [-4.64, 4.25, 40.4], [-4.7, 2.82, 39.4], [-7.51, -1.46, 38.69], [-6.3, 2.82, 38.62], [-3.12, 2.83, 38.52], [-1.91, 4.25, 36.77], [-4.48, 1.4, 36.68], [-3.28, 2.83, 36.58], [-6.08, -1.46, 35.95], [-6.12, 2.83, 34.96], [-3.18, 2.83, 34.71], [-3.2, 1.4, 33.69], [-6.09, 2.83, 33.15], [-4.84, 1.39, 32.92], [-7.34, 1.41, 32.9], [-0.63, 2.82, 53.7], [-8.89, -0.04, 53.68], [-7.64, 1.39, 53.43], [-10.54, -0.04, 52.91], [-10.55, 1.39, 51.88], [-7.62, 1.39, 51.62], [-7.66, -0.04, 50.63], [-10.46, 1.39, 50.01], [-9.26, -0.04, 49.9], [-0.28, 2.82, 49.81], [-10.62, 1.39, 48.06], [-1.66, 1.4, 47.96], [-0.45, 2.83, 47.89], [-9.04, 1.4, 47.19], [-9.09, -0.03, 46.19], [-0.34, 2.82, 46.04], [-0.39, 4.25, 45.04], [-8.98, -0.04, 44.34], [-7.76, 1.39, 44.27], [-10.36, -1.46, 44.17], [-9.15, -0.04, 42.41], [-0.2, 2.83, 42.31], [-10.53, 1.4, 42.25], [-7.57, -0.03, 41.54], [-7.62, 1.4, 40.54], [-10.42, 1.39, 40.4], [-10.48, -0.03, 39.4], [-1.74, 4.25, 38.69], [-0.52, 2.82, 38.62], [-8.89, -0.03, 38.52], [-7.69, 1.39, 36.77], [-10.26, -1.46, 36.68], [-9.05, -0.03, 36.58], [-0.31, 4.26, 35.95], [-0.35, 2.83, 34.97], [-8.96, -0.03, 34.71], [-8.97, -1.46, 33.69], [-0.33, 2.83, 33.16], [-10.62, -1.45, 32.92], [-1.57, 1.4, 32.9], [-6.4, -0.04, 53.7], [-3.12, -0.04, 53.68], [-1.87, 1.39, 53.43], [-4.77, -0.04, 52.91], [-4.78, 1.39, 51.88], [-1.84, 1.39, 51.62], [-1.88, -0.04, 50.63], [-4.69, 1.39, 50.01], [-3.48, -0.04, 49.9], [-6.05, -0.03, 49.81], [-4.85, 1.39, 48.06], [-7.44, -1.46, 47.96], [-6.23, -0.03, 47.89], [-3.26, 1.4, 47.19], [-3.32, -0.03, 46.19], [-6.11, -0.03, 46.04], [-6.17, 1.39, 45.04], [-3.2, -0.04, 44.34], [-1.99, 1.39, 44.27], [-4.58, 4.26, 44.17], [-3.38, -0.04, 42.41], [-5.97, -0.03, 42.31], [-4.76, 1.4, 42.25], [-1.79, -0.03, 41.54], [-1.85, 1.4, 40.54], [-4.64, 1.39, 40.4], [-4.7, -0.03, 39.4], [-7.51, 1.39, 38.69], [-6.3, -0.04, 38.62], [-3.12, -0.03, 38.52], [-1.91, 1.4, 36.77], [-4.48, 4.26, 36.68], [-3.28, -0.03, 36.58], [-6.08, 1.4, 35.95], [-6.12, -0.03, 34.96], [-3.18, -0.03, 34.71], [-3.2, 4.26, 33.69], [-6.1, -0.03, 33.14], [-4.84, 4.26, 32.93], [-7.34, -1.46, 32.9]], "largest_force_eV_per_A": 0.07}, "notes_on_the_results": {"warnings": ["The joined cell has rearranged, moving an atom of Se in WSe₂ by 2.0 Å, and another search could end elsewhere.", "Alone, the slab of WSe₂ has rearranged, moving an atom of W by 1.9 Å, much as in the joined cell. Its bare levels are that slab's, and the work is measured against it."]}, "run_times": ["structure search with the learned potential PET-MAD and D3 (244 atoms): 433 s on 16 vCPUs (Intel Xeon).", "r²SCAN+rVV10 potentials and edges of a bulk crystal in our DFT code, 2 runs (6 to 10 atoms): 5 to 6 s each on 16 vCPUs (AMD EPYC, Intel Xeon).", "HSE06 band edges of a bulk crystal in our DFT code, 2 runs (6 to 10 atoms): 15 to 27 s each on 16 vCPUs (AMD EPYC, Intel Xeon).", "r²SCAN+rVV10 relaxation of a slab in our DFT code, 3 runs (84 to 244 atoms): 107 to 1,210 s each on 16 vCPUs (AMD EPYC).", "r²SCAN+rVV10 single point of a slab in our DFT code, 3 runs (84 to 244 atoms): 50 to 303 s each on 16 vCPUs (AMD EPYC)."]}